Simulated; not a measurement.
{"formula": "YRhGa3", "space_group": "Pm-3m", "property": "Bader charges", "method": {"name": "r²SCAN, with Bader's analysis of the density", "program": "our DFT code", "known_error": "In our tests on over 100 crystals, our DFT code's and VASP's mean charges of an element differed by 0.01 e in the median, and by about 0.3 e at most, in perchlorates, where our DFT code's match a calculation with all the electrons."}, "notes": ["Sites are numbered by element in the order of the structure's list, and are given only where an element's atoms differ by 0.05 e or more.", "A Bader charge is not an oxidation state: in a salt it's usually smaller, and in an alloy it also counts how the atoms share the space.", "Our own script averages the atoms' charges, and gives any maximum of the density on a bond between two like atoms of a non-metal or metalloid to those atoms.", "Electrons between the atoms, as in an electride, count as an atom's unless the density has a maximum there."], "values": {"mean_charges_e": {"Y": 1.6, "Rh": -1.07, "Ga": -0.18}, "charges_of_unlike_sites_e": {"Ga1": -0.63, "Ga2": -0.12}, "mean_basin_volumes_Å3": {"Y": 14.8, "Rh": 19.8, "Ga": 17.4}}, "structure": {"cell": {"a": 6.39}, "sites": [["Y", "3c", 0, 0.5, 0.5], ["Rh", "3d", 0.5, 0, 0], ["Ga", "1b", 0.5, 0.5, 0.5], ["Ga", "8g", 0.2095, 0.2095, 0.2095]], "relaxed_in": "r²SCAN", "starting_structure": "a guess, made by putting other elements into a known structure and scaling its cell"}, "ground_state": {"method": "r²SCAN", "program": "our DFT code", "energy_above_hull_meV_per_atom": 42, "magnetic_order": "none"}, "run_times": {"this_property": ["Our DFT code, r²SCAN single point with Bader charges (15 atoms, 500 k-points): 21 s on 4 vCPUs (AMD EPYC)."]}}